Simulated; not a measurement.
{"series": "Wet etching of Si(NH₂)₂(OH)–NHSiH₃ by F⁻", "what_changes": "the number of explicit waters", "about": "These values are gathered from the members' own records, and the series may have further members that aren't given here. A pair of members is compared in the methods that have both. The methods disagree on it if two put it in opposite orders, each by more than any stated margin, and it's otherwise too close to tell if one is within that margin. Signs are counted likewise. A percentage is null where the mean size is within the margin. Agreement between methods doesn't show that they're right.", "quantities": [{"quantity": "the free-energy barrier at 25 °C, in kJ/mol, as the largest rise from the separate reactants, their complex or an intermediate", "methods_and_checks": ["Each cluster is a free molecule, whose name gives the bond that breaks after a dash, or as atoms 1 and 2 of its SMILES, and one step's rate isn't a film's etch rate. The functionals' values are def2-TZVPD single points by PySCF 2.15.1, in SMD water unless another continuum is named, on B3LYP-D4's structures, which a learned potential proposed, and with B3LYP-D4's vibrations. Any CCSD(T) is Psi4 1.11's DLPNO, with MP2's correction to the basis limit and ωB97M-V's solvation. The separate reactants are the cluster alone, and the etchant with its waters, each at 1 mol/L but for water, which is pure. Every method's barrier is along the path whose top is the lowest found by ωB97M-V, though it may start from a minimum beside that path, and every method's highest free energy is on that same path, which needn't be the lowest by the other methods. These calculations missed their check against measurements. ωB97M-V's barriers are 13 kJ/mol (17%) off on average for molecules in water, and order 49 of 53 clearly different pairs rightly, but its differences are about as far off as the measured ones are large. Against films' etch rates it's 27 kJ/mol (30%) off for Si, Ge and their compounds, and 44 (54%) too low for metals' oxides. It orders only 24 of 35 clear pairs of films rightly, and wrongly makes nitride faster than silica in dilute HF, and Ge slower than Si in H₂O₂.", {"for": ["no further water molecules", "1 further water molecule"], "about": "The continuum alone hydrates a small ion too weakly, so with few waters the separate reactants lie too high, by tens of kJ/mol where there are none, and the levels above them are too low. The barrier can still be much higher, with so little water to carry a proton or hydrate the group that leaves."}], "members": [{"member": "no further water molecules", "note": "Associative.", "ωB97M-V": 72.4, "PBE0-D3(BJ)": 72.1, "r²SCAN-D4": 65.3, "LC-ωPBE-D3(BJ)": 83.2, "CCSD(T)": 71.7, "ωB97M-V in C-PCM": 71.2}, {"member": "1 further water molecule", "note": "Associative.", "ωB97M-V": 47.4, "PBE0-D3(BJ)": 52.9, "r²SCAN-D4": 46.5, "LC-ωPBE-D3(BJ)": 53.4, "CCSD(T)": 47.3, "ωB97M-V in C-PCM": 57.2}, {"member": "2 further water molecules", "note": "Associative.", "ωB97M-V": 60.6, "PBE0-D3(BJ)": 61.7, "r²SCAN-D4": 51.5, "LC-ωPBE-D3(BJ)": 68.1, "CCSD(T)": 64.4, "ωB97M-V in C-PCM": 69.7}, {"member": "3 further water molecules", "note": "Associative.", "ωB97M-V": 71.6, "PBE0-D3(BJ)": 68.5, "r²SCAN-D4": 57.9, "LC-ωPBE-D3(BJ)": 76.1, "CCSD(T)": 75.2, "ωB97M-V in C-PCM": 74.9}, {"member": "4 further water molecules", "note": "Associative.", "ωB97M-V": 82.1, "PBE0-D3(BJ)": 71.4, "r²SCAN-D4": 62.9, "LC-ωPBE-D3(BJ)": 83.1, "ωB97M-V in C-PCM": 79.4}, {"member": "6 further water molecules", "note": "Associative.", "ωB97M-V": 70.7, "PBE0-D3(BJ)": 60.1, "r²SCAN-D4": 53.2, "LC-ωPBE-D3(BJ)": 68.9, "ωB97M-V in C-PCM": 68.8}], "agreement": {"margin": 4.0, "all methods": {"on_each_member's_sign": {"agree": 6, "disagree": 0}, "on_each_pair's_order": {"agree": 8, "disagree": 0, "too_close_to_tell": 7}}, "PBE0-D3(BJ) against ωB97M-V": {"on_each_member's_sign": {"agree": 6, "disagree": 0}, "on_each_pair's_order": {"agree": 9, "disagree": 0, "too_close_to_tell": 6}, "mean_difference": -3.02, "mean_absolute_difference_as_percent_of_the_mean_size": 7.7, "mean_absolute_difference_in_changes_between_members_as_percent_of_their_mean_size": 56.7}, "r²SCAN-D4 against ωB97M-V": {"on_each_member's_sign": {"agree": 6, "disagree": 0}, "on_each_pair's_order": {"agree": 10, "disagree": 0, "too_close_to_tell": 5}, "mean_difference": -11.2, "mean_absolute_difference_as_percent_of_the_mean_size": 16.7, "mean_absolute_difference_in_changes_between_members_as_percent_of_their_mean_size": 60.7}, "LC-ωPBE-D3(BJ) against ωB97M-V": {"on_each_member's_sign": {"agree": 6, "disagree": 0}, "on_each_pair's_order": {"agree": 10, "disagree": 0, "too_close_to_tell": 5}, "mean_difference": 4.67, "mean_absolute_difference_as_percent_of_the_mean_size": 7.8, "mean_absolute_difference_in_changes_between_members_as_percent_of_their_mean_size": 40.0}, "ωB97M-V in C-PCM against ωB97M-V": {"on_each_member's_sign": {"agree": 6, "disagree": 0}, "on_each_pair's_order": {"agree": 10, "disagree": 0, "too_close_to_tell": 5}, "mean_difference": 2.73, "mean_absolute_difference_as_percent_of_the_mean_size": 6.9, "mean_absolute_difference_in_changes_between_members_as_percent_of_their_mean_size": 47.7}, "CCSD(T) against ωB97M-V": {"on_each_member's_sign": {"agree": 4, "disagree": 0}, "on_each_pair's_order": {"agree": 5, "disagree": 0, "too_close_to_tell": 1}, "mean_difference": 1.65, "mean_absolute_difference_as_percent_of_the_mean_size": 3.3, "mean_absolute_difference_in_changes_between_members_as_percent_of_their_mean_size": 20.0}}}, {"quantity": "the path's highest free energy above the separate reactants at 25 °C, in kJ/mol", "methods_and_checks": ["Each cluster is a free molecule, whose name gives the bond that breaks after a dash, or as atoms 1 and 2 of its SMILES, and one step's rate isn't a film's etch rate. The functionals' values are def2-TZVPD single points by PySCF 2.15.1, in SMD water unless another continuum is named, on B3LYP-D4's structures, which a learned potential proposed, and with B3LYP-D4's vibrations. Any CCSD(T) is Psi4 1.11's DLPNO, with MP2's correction to the basis limit and ωB97M-V's solvation. The separate reactants are the cluster alone, and the etchant with its waters, each at 1 mol/L but for water, which is pure. Every method's barrier is along the path whose top is the lowest found by ωB97M-V, though it may start from a minimum beside that path, and every method's highest free energy is on that same path, which needn't be the lowest by the other methods. These calculations missed their check against measurements. ωB97M-V's barriers are 13 kJ/mol (17%) off on average for molecules in water, and order 49 of 53 clearly different pairs rightly, but its differences are about as far off as the measured ones are large. Against films' etch rates it's 27 kJ/mol (30%) off for Si, Ge and their compounds, and 44 (54%) too low for metals' oxides. It orders only 24 of 35 clear pairs of films rightly, and wrongly makes nitride faster than silica in dilute HF, and Ge slower than Si in H₂O₂.", {"for": ["no further water molecules", "1 further water molecule"], "about": "The continuum alone hydrates a small ion too weakly, so with few waters the separate reactants lie too high, by tens of kJ/mol where there are none, and the levels above them are too low. The barrier can still be much higher, with so little water to carry a proton or hydrate the group that leaves."}], "members": [{"member": "no further water molecules", "ωB97M-V": 44.1, "PBE0-D3(BJ)": 42.7, "r²SCAN-D4": 30.1, "LC-ωPBE-D3(BJ)": 60.5, "CCSD(T)": 38.5, "ωB97M-V in C-PCM": 45.1}, {"member": "1 further water molecule", "ωB97M-V": 45.9, "PBE0-D3(BJ)": 47.3, "r²SCAN-D4": 36.8, "LC-ωPBE-D3(BJ)": 53.4, "CCSD(T)": 45.2, "ωB97M-V in C-PCM": 57.0}, {"member": "2 further water molecules", "ωB97M-V": 60.6, "PBE0-D3(BJ)": 61.7, "r²SCAN-D4": 51.5, "LC-ωPBE-D3(BJ)": 68.1, "CCSD(T)": 64.4, "ωB97M-V in C-PCM": 69.7}, {"member": "3 further water molecules", "ωB97M-V": 71.6, "PBE0-D3(BJ)": 68.5, "r²SCAN-D4": 57.9, "LC-ωPBE-D3(BJ)": 76.1, "CCSD(T)": 75.2, "ωB97M-V in C-PCM": 74.9}, {"member": "4 further water molecules", "ωB97M-V": 82.1, "PBE0-D3(BJ)": 71.4, "r²SCAN-D4": 62.9, "LC-ωPBE-D3(BJ)": 83.1, "ωB97M-V in C-PCM": 79.4}, {"member": "6 further water molecules", "ωB97M-V": 70.7, "PBE0-D3(BJ)": 60.1, "r²SCAN-D4": 53.2, "LC-ωPBE-D3(BJ)": 68.9, "ωB97M-V in C-PCM": 68.8}], "agreement": {"margin": 4.0, "all methods": {"on_each_member's_sign": {"agree": 6, "disagree": 0}, "on_each_pair's_order": {"agree": 11, "disagree": 1, "too_close_to_tell": 3}}, "PBE0-D3(BJ) against ωB97M-V": {"on_each_member's_sign": {"agree": 6, "disagree": 0}, "on_each_pair's_order": {"agree": 11, "disagree": 0, "too_close_to_tell": 4}, "mean_difference": -3.88, "mean_absolute_difference_as_percent_of_the_mean_size": 7.5, "mean_absolute_difference_in_changes_between_members_as_percent_of_their_mean_size": 35.1}, "r²SCAN-D4 against ωB97M-V": {"on_each_member's_sign": {"agree": 6, "disagree": 0}, "on_each_pair's_order": {"agree": 12, "disagree": 0, "too_close_to_tell": 3}, "mean_difference": -13.8, "mean_absolute_difference_as_percent_of_the_mean_size": 22.0, "mean_absolute_difference_in_changes_between_members_as_percent_of_their_mean_size": 27.4}, "LC-ωPBE-D3(BJ) against ωB97M-V": {"on_each_member's_sign": {"agree": 6, "disagree": 0}, "on_each_pair's_order": {"agree": 12, "disagree": 0, "too_close_to_tell": 3}, "mean_difference": 5.85, "mean_absolute_difference_as_percent_of_the_mean_size": 10.3, "mean_absolute_difference_in_changes_between_members_as_percent_of_their_mean_size": 40.9}, "ωB97M-V in C-PCM against ωB97M-V": {"on_each_member's_sign": {"agree": 6, "disagree": 0}, "on_each_pair's_order": {"agree": 12, "disagree": 0, "too_close_to_tell": 3}, "mean_difference": 3.32, "mean_absolute_difference_as_percent_of_the_mean_size": 7.8, "mean_absolute_difference_in_changes_between_members_as_percent_of_their_mean_size": 37.6}, "CCSD(T) against ωB97M-V": {"on_each_member's_sign": {"agree": 4, "disagree": 0}, "on_each_pair's_order": {"agree": 5, "disagree": 0, "too_close_to_tell": 1}, "mean_difference": 0.275, "mean_absolute_difference_as_percent_of_the_mean_size": 6.2, "mean_absolute_difference_in_changes_between_members_as_percent_of_their_mean_size": 33.4}}}]}